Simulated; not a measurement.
{"material": "I4/m Ti₅Se₄(110) on F-43m CdS(110)", "family": "metals on semiconductors and insulators", "design": {"substrate": "CdS F-43m", "film": "Ti5Se4", "fit": 1}, "method": "One abrupt interface between two stoichiometric slabs in vacuum, at 0 K, with the film strained to the substrate. Indices are on the axes of each space group's standard setting. Each crystal was relaxed beforehand in r²SCAN+rVV10 in VASP. The learned potential PET-MAD ranked its faces and endings, and with D3 chose the arrangement, and but for magnetic metals and some other magnets set the film's thinning and inner displacements and each slab's far face, which DFT holds as they are. r²SCAN+rVV10 in our DFT code (PAW, 480 eV, dipole correction) relaxed up to 6 Å on each side of the interface, and the same atoms of each slab alone, for up to three pairs of endings. The values are those of the pair with the highest work of separation less the cost of its two cuts, which is the potential's less what the bare slabs gain in DFT. Band edges are those of the unstrained bulk crystals in HSE06, plus any spin–orbit shift from r²SCAN in VASP, lined up by the atoms' potentials in each slab's middle, and followed to the interface along any field there.", "check_against_measurements": {"summary": "The barriers were compared with published measurements on 249 pairs, whatever face was measured and with a pair's two barriers related by its measured gap, and were 0.45 eV off for electrons and 0.53 for holes (root mean square), with the largest misses on wide gaps. Their differences between two substrates under one metal beat predicting none, though for electrons only narrowly without the gaps of over 5 eV, but those between two metals on one substrate didn't: they were 0.44 eV off against 0.38, though 70% of those measured at 0.2 eV or more had the right sign. The works were compared with those of 62 pairs, mostly from liquid drops on ceramics or glass and then raised by 28% (the median by which the solid metals' calculated surface energies exceed their liquids' measured surface tensions), and were 0.76 J/m² too high on average, most of all on nitrides, SiC and diamond, and their differences were worse than predicting none (1.04 against 0.54 J/m²). The dipole is unchecked. Where two metals' barriers were calculated to differ by 0.65 eV or more, the measured difference was typically a third of that, so a ranking of metals is the calculation's, and may not hold in real contacts. The 25 electron barriers that were calculated at 0.6 eV or less, with 1.5 eV or more for holes, were 0.5 eV too low on average. About a fifth of the library was added after this comparison: most of its magnets, ordered alloys and semimetals, every crystal of over 24 atoms, and those with Pr, Nd or a noble gas. Eleven electron barriers with those metals, seven of them Cr's, were then 0.77 eV off, or 0.43 without Cr on BN, which was 2.2 eV too low. Three more were stopped unfinished.", "properties": {"electron barrier": {"bar": "missed, with an error in a change of substrate of 0.63 eV, against a bar of 0.40 and 1.31 for predicting no change", "least_change_taken_as_resolved": "0.65 eV"}, "hole barrier": {"bar": "missed, with an error in a change of substrate of 0.80 eV, against a bar of 0.40 and 1.71 for predicting no change", "least_change_taken_as_resolved": "0.8 eV"}}, "failed": {"a barrier's change between two metals on one substrate": "an error of 0.44 eV, against a bar of 0.40 and 0.38 for predicting no change", "work of separation": "an error in a change of 1.04 J/m², against a bar of 0.45 and 0.54 for predicting no change"}}, "known_limit": "Against measurements of liquid metals on crystals with a gap, this method's works of separation did worse than predicting no change. They are those of ideal, clean faces, and can be many times the measured ones, above all on diamond, SiC and nitrides. Our DFT code often warns that a k-mesh, which is shifted off Γ, lacks the crystal's symmetry. For 107 bulk crystals with that warning, the HSE06 gaps were within 0.1 eV of VASP's. Its effect on the slabs is untested.", "warnings": ["Nothing tests how far the two crystals would react in time, or whether this interface could be grown. Other faces, endings or oxygen contents can give very different values."], "caution": "Some of these results are doubtful; see the notes after them.", "substrate": {"formula": "CdS", "space_group": "F-43m", "lattice_lengths_A": [5.862, 5.862, 5.862], "face": "(110)", "cells_in_the_ending": 1, "outer_planes_before_relaxing": "CdS, CdS at 2.1 Å", "on_the_relaxed_bare_face": "each element's outermost atom lies at a depth of 0.0 Å for S and 0.7 Å for Cd", "hse06_gap_eV": 2.11, "r2scan_rvv10_gap_without_spin_orbit_coupling_eV": 1.5, "spin_orbit_coupling_included": true, "bare_ionisation_energy_eV": 6.69, "bare_electron_affinity_eV": 4.58}, "film": {"formula": "Ti5Se4", "space_group": "I4/m", "lattice_lengths_A": [9.658, 9.658, 3.485], "face": "(110)", "cells_in_the_ending": 1, "outer_planes_before_relaxing": "TiSe, Se at 0.8 Å, Ti at 1.8 Å, Ti at 2.3 Å", "on_the_relaxed_bare_face": "each element's outermost atom lies at a depth of 0.0 Å for Se and 0.3 Å for Ti", "note": "The lattice lengths are the unstrained crystal's, and the bare levels the strained film's.", "bare_work_function_eV": 3.64}, "fit": "5 cells of Ti₅Se₄(110) on 5 of CdS(110), with [1-1-1] along [1-1-2], in 121.5 Å² and 200 atoms; the film is strained by +2.5% and −0.4% in the plane and −0.5% along its normal", "values": {"electron_barrier_eV": -0.07, "hole_barrier_eV": 2.18, "work_of_separation_J_per_m2": 0.57, "shortest_distance_across_A": 2.48, "interface_dipole_eV": -0.87}, "standard_errors": {"electron_barrier_eV": 0.2, "hole_barrier_eV": 0.2, "interface_dipole_eV": 0.2}, "definitions": {"electron_barrier_eV": "The substrate's conduction edge less the Fermi level.", "hole_barrier_eV": "The Fermi level less the substrate's valence edge.", "work_of_separation_J_per_m2": "The energy to part the interface into two relaxed slabs, with the film still strained.", "shortest_distance_across_A": "The shortest distance between an atom of the substrate and one of the film.", "interface_dipole_eV": "How far joining raises the film's levels against the substrate's, from where a common vacuum level puts them.", "standard_errors": "Rough allowances for tied endings, a field in a slab, charge in r²SCAN's bands or a semimetal's gap on the k-mesh. They aren't statistical, and leave out the method's own error."}, "search": ["the learned potential PET-MAD, with D3's dispersion, relaxed 32 placings, and has a work of separation of 0.68 J/m² for this one", "CdS ends, before relaxing and in one cell of its face, in CdS, CdS at 2.1 Å", "Ti₅Se₄ ends, before relaxing and in one cell of its face, in TiSe, Se at 0.8 Å, Ti at 1.8 Å, Ti at 2.3 Å"], "other_endings": [], "bonding": "shortest distance across 2.48 Å (Ti–S, the film's atom first); contacts within 1.17 times their covalent radii and 0.7 Å of both atoms' shortest: Ti–S 3.3 per nm² at 2.48–2.71 Å, Ti–Cd 1.6 per nm² at 2.93–3.40 Å, Se–Cd 0.8 per nm² at 3.07 Å", "structure": {"cell_A": [[4.145, 5.862, 0.0], [-12.435, 11.724, 0.0], [0.0, 0.0, 48.0]], "symbols": "Cd S Cd S Cd S Cd S Cd S Cd S Cd S Cd S Cd S Cd S Cd S Cd S Cd S Cd S Cd S Cd S Cd S Cd S Cd S Cd S Cd S Cd S Cd S Cd S Cd S Cd S Cd S Cd S Cd S Cd S Cd S Cd S Cd S Cd S Cd S Cd S Cd S Cd S Cd S Cd S Cd S Cd S Cd S Cd S Cd S Cd S Cd S Cd S Cd S Cd S Cd S Cd S Cd S Cd S Cd S Se Ti Se Ti Ti Ti Se Ti Se Se Ti Se Ti Ti Ti Se Ti Se Se Ti Se Ti Ti Ti Se Ti Se Se Ti Se Ti Ti Ti Se Ti Se Se Ti Se Ti Ti Ti Se Ti Se Se Ti Se Ti Ti Ti Se Ti Se Se Ti Se Ti Ti Ti Se Ti Se Se Ti Se Ti Ti Ti Se Ti Se Se Ti Se Ti Ti Ti Se Ti Se Se Ti Se Ti Ti Ti Se Ti Se", "substrate_atoms": 110, "positions_from_the_learned_potential_A": [[-8.28, 12.17, 7.52], [-6.21, 13.31, 6.87], [-6.21, 14.69, 8.97], [-8.28, 16.14, 9.14], [-8.29, 11.77, 11.2], [-6.21, 13.23, 11.11], [-6.22, 14.66, 13.21], [-8.29, 16.12, 13.21], [-8.29, 11.72, 15.28], [-6.22, 13.19, 15.28], [-6.22, 14.66, 17.36], [-8.29, 16.12, 17.36], [-8.29, 11.72, 19.43], [-6.22, 13.19, 19.43], [-6.22, 14.66, 21.5], [-8.29, 16.12, 21.5], [-8.26, 11.86, 23.42], [-6.15, 13.24, 23.55], [-6.14, 14.99, 25.39], [-8.6, 15.73, 25.44], [-7.99, 12.27, 27.19], [-6.1, 13.79, 27.56], [-4.14, 6.3, 7.52], [-2.06, 7.45, 6.87], [-2.07, 8.83, 8.97], [-4.14, 10.28, 9.14], [-4.14, 5.91, 11.2], [-2.07, 7.37, 11.11], [-2.07, 8.79, 13.21], [-4.15, 10.26, 13.21], [-4.15, 5.86, 15.28], [-2.07, 7.33, 15.28], [-2.07, 8.79, 17.36], [-4.15, 10.26, 17.36], [-4.15, 5.86, 19.43], [-2.07, 7.33, 19.43], [-2.07, 8.79, 21.5], [-4.15, 10.26, 21.5], [-4.11, 5.9, 23.52], [-2.06, 7.4, 23.66], [-2.09, 8.98, 25.64], [-3.96, 10.65, 25.77], [-4.17, 6.15, 27.6], [-2.03, 7.51, 27.75], [-4.14, 12.17, 7.52], [-6.21, 7.45, 6.87], [-6.21, 8.83, 8.97], [-8.28, 10.28, 9.14], [-4.14, 11.77, 11.2], [-6.21, 7.37, 11.11], [-6.22, 8.79, 13.21], [-8.29, 10.26, 13.21], [-4.15, 11.72, 15.28], [-6.22, 7.33, 15.28], [-6.22, 8.79, 17.36], [-8.29, 10.26, 17.36], [-4.15, 11.72, 19.43], [-6.22, 7.33, 19.43], [-6.22, 8.79, 21.5], [-8.29, 10.26, 21.5], [-4.06, 11.82, 23.49], [-6.12, 7.44, 23.65], [-5.96, 9.1, 25.56], [-8.11, 10.42, 25.53], [-3.94, 12.56, 27.49], [-5.88, 7.95, 27.85], [0.01, 0.44, 7.52], [-10.36, 13.31, 6.87], [2.08, 2.96, 8.97], [0.01, 4.42, 9.14], [0.0, 0.05, 11.2], [-10.36, 13.23, 11.11], [2.07, 2.93, 13.21], [0.0, 4.4, 13.21], [0.0, 0.0, 15.28], [-10.36, 13.19, 15.28], [2.07, 2.93, 17.36], [0.0, 4.4, 17.36], [0.0, 0.0, 19.43], [-10.36, 13.19, 19.43], [2.07, 2.93, 21.5], [0.0, 4.4, 21.5], [3.97, 5.78, 23.58], [-10.49, 13.05, 23.5], [-10.66, 14.2, 25.72], [-0.1, 4.18, 25.62], [3.75, 5.31, 27.51], [-10.61, 12.37, 27.5], [0.01, 6.3, 7.52], [2.08, 7.45, 6.87], [-2.07, 2.96, 8.97], [-4.14, 4.42, 9.14], [0.0, 5.91, 11.2], [2.08, 7.37, 11.11], [-2.07, 2.93, 13.21], [-4.15, 4.4, 13.21], [0.0, 5.86, 15.28], [2.07, 7.33, 15.28], [-2.07, 2.93, 17.36], [-4.15, 4.4, 17.36], [0.0, 5.86, 19.43], [2.07, 7.33, 19.43], [-2.07, 2.93, 21.5], [-4.15, 4.4, 21.5], [-0.07, 5.8, 23.57], [1.96, 7.3, 23.58], [-2.25, 2.86, 25.64], [-4.12, 4.52, 25.72], [-0.24, 5.9, 27.34], [1.93, 7.07, 27.58], [-5.17, 8.63, 41.13], [-2.86, 9.8, 40.81], [-3.88, 12.12, 40.37], [-7.12, 8.45, 39.38], [-4.67, 9.98, 38.86], [-2.23, 11.49, 38.45], [-5.46, 7.84, 37.46], [-6.47, 10.16, 36.73], [-4.16, 11.38, 36.66], [-6.86, 9.16, 34.43], [-4.53, 10.36, 34.33], [-2.24, 11.49, 33.58], [-5.47, 7.85, 32.62], [-6.33, 10.52, 32.23], [-3.92, 12.01, 31.71], [-7.23, 8.4, 30.81], [-5.01, 9.41, 30.0], [-2.64, 10.69, 29.86], [-1.85, 7.46, 41.13], [0.45, 8.62, 40.81], [-4.71, 5.08, 40.37], [-3.8, 7.28, 39.38], [-1.35, 8.81, 38.86], [-3.06, 4.46, 38.45], [-2.15, 6.67, 37.46], [-3.16, 8.99, 36.73], [-0.84, 10.2, 36.66], [-3.52, 7.99, 34.39], [-1.21, 9.22, 34.3], [-3.06, 4.52, 33.54], [-2.12, 6.74, 32.56], [-3.07, 9.37, 32.14], [-4.79, 4.99, 31.66], [-3.86, 7.22, 30.72], [-1.56, 8.37, 30.04], [-3.4, 3.77, 29.84], [1.46, 6.28, 41.13], [-0.37, 1.59, 40.81], [-1.39, 3.91, 40.37], [-0.49, 6.11, 39.38], [1.96, 7.64, 38.86], [0.26, 3.28, 38.45], [1.17, 5.5, 37.46], [0.16, 7.82, 36.73], [-1.67, 3.17, 36.66], [-0.18, 6.86, 34.36], [-2.02, 2.24, 34.28], [0.28, 3.39, 33.56], [1.24, 5.6, 32.54], [0.3, 8.25, 32.12], [-1.41, 3.87, 31.65], [-0.44, 6.11, 30.66], [1.88, 7.33, 30.02], [0.05, 2.65, 29.91], [-7.66, 16.83, 41.13], [-9.49, 12.14, 40.81], [1.92, 2.74, 40.37], [2.83, 4.94, 39.38], [-11.3, 12.33, 38.86], [-8.86, 13.84, 38.45], [-7.95, 16.05, 37.46], [-0.67, 0.78, 36.73], [-10.79, 13.72, 36.66], [3.13, 5.74, 34.36], [-11.14, 12.8, 34.3], [-8.83, 13.93, 33.63], [-7.95, 16.16, 32.58], [-0.47, 1.24, 32.12], [1.96, 2.78, 31.69], [2.92, 5.0, 30.62], [-11.26, 12.05, 29.95], [-8.96, 13.2, 30.05], [-8.49, 9.8, 41.13], [-6.18, 10.97, 40.81], [-7.2, 13.29, 40.37], [-6.29, 15.49, 39.38], [-7.99, 11.16, 38.86], [-5.55, 12.66, 38.45], [-8.78, 9.02, 37.46], [-9.79, 11.33, 36.73], [-7.47, 12.55, 36.66], [-10.18, 10.4, 34.4], [-7.85, 11.57, 34.33], [-5.52, 12.69, 33.65], [-8.82, 9.09, 32.66], [-9.63, 11.79, 32.19], [-7.14, 13.26, 31.77], [-6.3, 15.53, 30.69], [-8.15, 10.74, 30.27], [-5.85, 11.82, 30.01]], "relaxed_positions_A": [[-8.28, 12.17, 7.52], [-6.21, 13.31, 6.87], [-6.21, 14.69, 8.97], [-8.28, 16.14, 9.14], [-8.29, 11.77, 11.2], [-6.21, 13.23, 11.11], [-6.22, 14.66, 13.21], [-8.29, 16.12, 13.21], [-8.29, 11.72, 15.28], [-6.22, 13.19, 15.28], [-6.22, 14.66, 17.36], [-8.29, 16.12, 17.36], [-8.29, 11.72, 19.43], [-6.22, 13.19, 19.43], [-6.22, 14.66, 21.5], [-8.29, 16.12, 21.5], [-8.25, 11.85, 23.46], [-6.13, 13.23, 23.53], [-6.1, 14.97, 25.4], [-8.55, 15.72, 25.4], [-7.99, 12.3, 27.26], [-6.04, 13.8, 27.57], [-4.14, 6.3, 7.52], [-2.06, 7.45, 6.87], [-2.07, 8.83, 8.97], [-4.14, 10.28, 9.14], [-4.14, 5.91, 11.2], [-2.07, 7.37, 11.11], [-2.07, 8.79, 13.21], [-4.15, 10.26, 13.21], [-4.15, 5.86, 15.28], [-2.07, 7.33, 15.28], [-2.07, 8.79, 17.36], [-4.15, 10.26, 17.36], [-4.15, 5.86, 19.43], [-2.07, 7.33, 19.43], [-2.07, 8.79, 21.5], [-4.15, 10.26, 21.5], [-4.11, 5.87, 23.58], [-2.06, 7.38, 23.64], [-2.1, 8.92, 25.68], [-3.96, 10.62, 25.79], [-4.18, 5.99, 27.75], [-2.05, 7.41, 27.73], [-4.14, 12.17, 7.52], [-6.21, 7.45, 6.87], [-6.21, 8.83, 8.97], [-8.28, 10.28, 9.14], [-4.14, 11.77, 11.2], [-6.21, 7.37, 11.11], [-6.22, 8.79, 13.21], [-8.29, 10.26, 13.21], [-4.15, 11.72, 15.28], [-6.22, 7.33, 15.28], [-6.22, 8.79, 17.36], [-8.29, 10.26, 17.36], [-4.15, 11.72, 19.43], [-6.22, 7.33, 19.43], [-6.22, 8.79, 21.5], [-8.29, 10.26, 21.5], [-4.04, 11.8, 23.53], [-6.11, 7.43, 23.64], [-5.96, 9.06, 25.6], [-8.08, 10.42, 25.54], [-3.91, 12.53, 27.56], [-5.83, 7.9, 27.86], [0.01, 0.44, 7.52], [-10.36, 13.31, 6.87], [2.08, 2.96, 8.97], [0.01, 4.42, 9.14], [0.0, 0.05, 11.2], [-10.36, 13.23, 11.11], [2.07, 2.93, 13.21], [0.0, 4.4, 13.21], [0.0, 0.0, 15.28], [-10.36, 13.19, 15.28], [2.07, 2.93, 17.36], [0.0, 4.4, 17.36], [0.0, 0.0, 19.43], [-10.36, 13.19, 19.43], [2.07, 2.93, 21.5], [0.0, 4.4, 21.5], [3.98, 5.78, 23.61], [-10.48, 13.05, 23.47], [-10.63, 14.23, 25.71], [-0.12, 4.16, 25.59], [3.85, 5.13, 27.62], [-10.58, 12.4, 27.43], [0.01, 6.3, 7.52], [2.08, 7.45, 6.87], [-2.07, 2.96, 8.97], [-4.14, 4.42, 9.14], [0.0, 5.91, 11.2], [2.08, 7.37, 11.11], [-2.07, 2.93, 13.21], [-4.15, 4.4, 13.21], [0.0, 5.86, 15.28], [2.07, 7.33, 15.28], [-2.07, 2.93, 17.36], [-4.15, 4.4, 17.36], [0.0, 5.86, 19.43], [2.07, 7.33, 19.43], [-2.07, 2.93, 21.5], [-4.15, 4.4, 21.5], [-0.07, 5.8, 23.6], [1.97, 7.31, 23.57], [-2.24, 2.8, 25.72], [-4.13, 4.47, 25.73], [-0.18, 5.84, 27.39], [2.01, 6.96, 27.58], [-5.19, 8.63, 41.15], [-2.88, 9.8, 40.83], [-3.9, 12.12, 40.39], [-7.14, 8.45, 39.39], [-4.69, 9.98, 38.88], [-2.25, 11.49, 38.47], [-5.48, 7.85, 37.48], [-6.49, 10.16, 36.75], [-4.18, 11.38, 36.68], [-6.87, 9.16, 34.43], [-4.54, 10.38, 34.31], [-2.24, 11.5, 33.58], [-5.48, 7.85, 32.6], [-6.34, 10.52, 32.22], [-3.91, 12.06, 31.71], [-7.24, 8.42, 30.79], [-5.05, 9.42, 29.97], [-2.65, 10.68, 29.85], [-1.87, 7.46, 41.15], [0.44, 8.63, 40.83], [-4.73, 5.08, 40.39], [-3.82, 7.28, 39.39], [-1.37, 8.81, 38.88], [-3.08, 4.46, 38.47], [-2.17, 6.67, 37.48], [-3.18, 8.99, 36.75], [-0.86, 10.2, 36.68], [-3.53, 8.01, 34.38], [-1.21, 9.23, 34.29], [-3.08, 4.52, 33.53], [-2.14, 6.74, 32.55], [-3.07, 9.38, 32.13], [-4.79, 5.07, 31.63], [-3.86, 7.27, 30.72], [-1.56, 8.35, 30.02], [-3.39, 3.78, 29.83], [1.44, 6.28, 41.15], [-0.39, 1.59, 40.83], [-1.41, 3.91, 40.39], [-0.5, 6.11, 39.39], [1.94, 7.64, 38.88], [0.24, 3.29, 38.47], [1.15, 5.5, 37.48], [0.14, 7.82, 36.75], [-1.69, 3.17, 36.68], [-0.21, 6.86, 34.36], [-2.05, 2.24, 34.27], [0.26, 3.38, 33.55], [1.19, 5.58, 32.57], [0.28, 8.26, 32.11], [-1.4, 3.93, 31.63], [-0.44, 6.12, 30.66], [1.83, 7.3, 30.03], [0.05, 2.63, 29.92], [-7.67, 16.84, 41.15], [-9.51, 12.14, 40.83], [1.9, 2.74, 40.39], [2.81, 4.94, 39.39], [-11.32, 12.33, 38.88], [-8.88, 13.84, 38.47], [-7.97, 16.05, 37.48], [-0.69, 0.78, 36.75], [-10.81, 13.72, 36.68], [3.11, 5.73, 34.37], [-11.15, 12.8, 34.28], [-8.85, 13.92, 33.62], [-7.95, 16.14, 32.6], [-0.5, 1.24, 32.12], [1.98, 2.8, 31.67], [2.92, 5.01, 30.66], [-11.27, 12.01, 29.95], [-8.96, 13.19, 30.03], [-8.5, 9.8, 41.15], [-6.2, 10.97, 40.83], [-7.22, 13.29, 40.39], [-6.31, 15.49, 39.39], [-8.0, 11.16, 38.88], [-5.56, 12.67, 38.47], [-8.8, 9.02, 37.48], [-9.81, 11.34, 36.75], [-7.49, 12.55, 36.68], [-10.18, 10.4, 34.4], [-7.85, 11.59, 34.32], [-5.53, 12.68, 33.66], [-8.84, 9.05, 32.65], [-9.65, 11.8, 32.19], [-7.13, 13.31, 31.78], [-6.32, 15.54, 30.71], [-8.17, 10.74, 30.28], [-5.86, 11.83, 30.03]], "largest_force_eV_per_A": 0.066}, "notes_on_the_results": {"warnings": ["The Fermi level has reached r²SCAN's own conduction band, whose carriers hold it back, so the barriers are less sure. The edges are read just behind the relaxed atoms.", "A negative barrier's size isn't reliable, since the edges were corrected after the charge had settled, and the k-mesh misses the band's extremum. It means that there is little or no barrier, and that the other is about the gap."]}, "run_times": ["structure search with the learned potential PET-MAD and D3 (200 atoms): 365 s on 16 vCPUs (AMD EPYC).", "r²SCAN+rVV10 potentials and edges of a bulk crystal in our DFT code (2 atoms): 13 s on 16 vCPUs (Intel Xeon).", "HSE06 band edges of a bulk crystal in our DFT code (2 atoms): 7 s on 16 vCPUs (Intel Xeon).", "r²SCAN+rVV10 relaxation of a slab in our DFT code, 3 runs (90 to 200 atoms): 75 to 1,234 s each on 16 vCPUs (AMD EPYC, Intel Xeon).", "r²SCAN+rVV10 single point of a slab in our DFT code (200 atoms): 383 s on 60 vCPUs (Intel Xeon).", "r²SCAN+rVV10 single point of a slab in our DFT code, 2 runs (90 to 110 atoms): 78 to 171 s each on 16 vCPUs (AMD EPYC, Intel Xeon)."]}